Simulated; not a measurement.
{"formula": "AsOBr", "space_group": "C2", "property": "effective masses", "method": {"name": "r²SCAN+rVV10 without spin–orbit coupling or phonons, as the bare bands' conductivity masses, averaged over each edge's carriers at 300 K", "program": "The DFT code and BoltzTraP2 26.3.1", "known_error": "In our tests against HSE06 with spin–orbit coupling, r²SCAN's mean masses were 8% off for the electrons of 12 semiconductors and 13% off for the holes of nine, which were mostly too light."}, "notes": ["A carrier's mass is the harmonic mean over directions.", "The distance to the next band is the least at one k-point, among the states within 0.1 eV of the edge.", "Coordinates of k are in the reciprocal axes of the conventional cell.", "The remaining notes are on the crystal's structure and ground state.", "The gap in r²SCAN+rVV10 is typically 20 to 30% too narrow, by our tests."], "values": {"electron_mass_mₑ": 0.62, "electron_masses_by_direction_mₑ": {"along [10−1]": 0.26, "along b": 1.8, "at 27° from the normal to the ab plane": 2.4}, "electron_density_of_states_mass_mₑ": 1.1, "effective_density_of_conduction_states_at_300_K_per_cm3": 2.7e+19, "conduction_bottom_at": "zone-boundary point k = (1, 0, −0.5)", "distance_to_the_next_conduction_band_eV": 1.29, "hole_mass_mₑ": 1.1, "hole_masses_by_direction_mₑ": {"along [10−1]": 0.56, "along b": 1.3, "at 26° from the normal to the ab plane": 8.7}, "hole_density_of_states_mass_mₑ": 2.0, "effective_density_of_valence_states_at_300_K_per_cm3": 7e+19, "valence_top_at": "zone-boundary point k = (1, 0, −0.5)", "distance_to_the_next_valence_band_eV": 0.35}, "structure": {"cell": {"a": 10.725, "b": 4.467, "c": 6.105, "beta": 105.38}, "sites": [["As", "4c", 0.2042, 0, 0.3112], ["O", "4c", 0.2303, 0.38, 0.3992], ["Br", "4c", 0.1029, 0.4412, 0.8174]], "relaxed_in": "r²SCAN+rVV10", "starting_structure": "a guess, made by putting other elements into another crystal's structure, and relaxing or resizing it with learned potentials"}, "ground_state": {"method": "r²SCAN+rVV10", "program": "dft", "energy_above_hull_meV_per_atom": 1, "magnetic_order": "none"}, "notes_on_the_results": {"notes": ["The remaining notes are on the crystal's structure and ground state.", "The crystal's relaxation began in space group P1 with 6 atoms in the primitive cell, and ended within 0.03 Å of the higher symmetry of space group C2."]}, "run_times": {"this_property": ["r²SCAN+rVV10 single point with band energies, 5 runs (6 atoms, 72 k-points): from 5 s to 16 s (both of those: bands at 320 k-points) on 16 vCPUs, summing to 44 s.", "BoltzTraP2, band interpolation and Boltzmann transport (6 atoms, 3 bands, 716 irreducible k-points): 14 s on 4 vCPUs (Intel Xeon).", "Together these used 13 vCPU-minutes."]}}